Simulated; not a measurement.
{"formula": "VMn4Co10Si5", "space_group": "R-3m", "property": "Bader charges", "method": {"name": "r²SCAN, with Bader's analysis of the density", "program": "our DFT code", "known_error": "In our tests on over 100 crystals, our DFT code's and VASP's mean charges of an element differed by 0.01 e in the median, and by about 0.3 e at most, in perchlorates, where our DFT code's match a calculation with all the electrons."}, "notes": ["Sites are numbered by element in the order of the structure's list, and are given only where an element's atoms differ by 0.05 e or more.", "A Bader charge is not an oxidation state: in a salt it's usually smaller, and in an alloy it also counts how the atoms share the space.", "Our own script averages the atoms' charges, and gives any maximum of the density on a bond between two like atoms of a non-metal or metalloid to those atoms.", "Electrons between the atoms, as in an electride, count as an atom's unless the density has a maximum there.", "The remaining notes are on the crystal's structure and ground state.", "r²SCAN can give a metal moments that are too large, or that the real one lacks, and can choose the wrong order."], "structure": {"cell": {"a": 3.961, "c": 48.437}, "sites": [["V", "3a", 0, 0, 0], ["Mn", "6c", 0, 0, 0.1999], ["Mn", "6c", 0, 0, 0.4002], ["Co", "6c", 0, 0, 0.0493], ["Co", "6c", 0, 0, 0.15], ["Co", "6c", 0, 0, 0.2501], ["Co", "6c", 0, 0, 0.3494], ["Co", "6c", 0, 0, 0.45], ["Si", "3b", 0, 0, 0.5], ["Si", "6c", 0, 0, 0.1004], ["Si", "6c", 0, 0, 0.2992]], "relaxed_in": "r²SCAN", "starting_structure": "a guess, made by putting other elements into another crystal's structure, and relaxing or resizing it with learned potentials"}, "values": {"mean_charges_e": {"V": 1.1, "Mn": 0.63, "Co": -0.4, "Si": 0.08}, "charges_of_unlike_sites_e": {"Co1": -0.42, "Co2": -0.38, "Co3": -0.37, "Co4": -0.46, "Co5": -0.38, "Si1": 0.12, "Si2": 0.11, "Si3": 0.03}, "mean_basin_volumes_Å3": {"V": 8.8, "Mn": 9.5, "Co": 11.3, "Si": 11.8}}, "ground_state": {"method": "r²SCAN", "program": "our DFT code", "energy_above_hull_meV_per_atom": 0, "magnetic_order": "ferromagnetic"}, "run_times": {"this_property": ["Our DFT code, r²SCAN single point with Bader charges (20 atoms, 1,250 k-points, spin-polarised): 3.1 min on 16 vCPUs (Intel Xeon)."]}}